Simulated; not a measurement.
{"film": "amorphous InGaZnO₄", "defect": "an oxygen vacancy", "series": "Oxygen vacancies in amorphous InGaZnO₄, from site to site", "method": "Plane-wave PAW DFT in our DFT code, at the one k-point (¼, ¼, ¼) and at the film's own fixed lattice. r²SCAN found the structures, with the middle of a smooth cutoff at 330 eV in the searches and then at 540 eV. HSE06, DD-PBE0 and HISS are single points at those structures, at 510 eV. DD-PBE0 has 1/ε∞ = 0.276 of exact exchange, by the film's calculated ε∞, and HISS is a double range-separated hybrid. An even number of electrons was relaxed without spin, and then tested for a lower magnetic state in r²SCAN, but in the hybrids only at saddles with a narrow gap. \"HSE06, relaxed\" is no single point, but has each structure converged again in HSE06. At each charge DFT relaxed starting structures about the site, and for a full shell that stayed there a learned potential proposed more. The lowest form at the site was taken, which needn't be the lowest in the cell. Where hops were searched, it then settled, step by step, into any lower minimum that it reaches with its electrons kept, either over less than 0.2 eV or, if that minimum is no hop away, by a way no higher than its lowest hop. Values are for the settled form unless they say otherwise. A vacancy lies at that O site of the perfect film which is left over when all O are matched to those by the least movement, so it can move while trapped electrons stay on some of the same metals. An ionised one often settles at another site, and its main level then includes that move. Annealing, which wasn't done, would let an ionised one find lower sites and the glass close up further about it, and so raise its levels. A hop moves an O or H by over 1.5 Å to another site, or changes what an H is bonded to. It keeps any trapped electrons at every minimum and saddle on its way, and in r²SCAN has a barrier back of at least 0.15 eV. Its barrier is r²SCAN's highest saddle over the start, with no zero-point energy or correction for images. Where it has several, those within 0.1 eV of that one were tested too, and some lower ones, as where its prefactor is large. Its rate adds the waiting time over any of them that lengthens the wait by a quarter or more in some method. An untested one may still be the slowest. A rate is along that one way, and counts no time in any minimum but the start. A hop's end may fall further. A single hop may be undone, so these aren't the activation energies of diffusion. Climbing-image nudged elastic bands (NEBs) ran towards the likeliest neighbouring minima. A saddle was sought at each hump, and any that converged was relaxed down both sides, until saddles, or NEBs with no hump, joined the two ends, or a few rounds had run. The lowest hops found are given, with each sort of end in turn. Rates are from harmonic transition-state theory with quantum modes and no thermal expansion, times Skodje and Truhlar's tunnelling factor for a parabolic barrier. A prefactor is one saddle's rate divided by exp(−barrier/kT), so it includes the zero-point energy, which the barrier leaves out. Every method's rate has r²SCAN's prefactor, in which any other mode within 15 cm⁻¹ of zero counts as 15. The modes are the whole cell's, at the lower cutoff. Structures and charges are r²SCAN's. In, Ga and Zn count as bonded to O within 2.65, 2.35 and 2.5 Å, and to H within 2.45, 2.2 and 2.25. A bond to O is broken or made if it passes that by 0.15 Å on both sides. Coordinates are in Å from the O, the vacant site, the H or the middle of two H.", "film's_making": "The film is modelled by 8 cubic, periodic and stoichiometric cells of 168 atoms, with no surface and no hydrogen of their own. A learned potential cooled each from a melt, at 10 K/ps from 1,900 to 700 K, at no pressure. r²SCAN relaxed the cells to zero pressure, though a cube keeps a shear stress of about 1 GPa, and aged them: it put a vacancy (neutral, and +2) or a proton at each O, or a hydride beside each metal atom, relaxed, undid that and relaxed again, and kept any form that was over 0.04 eV lower with no O–O or metal–metal bond. A wider search can still find lower ones. A sputtered or ALD film isn't made so, and its structure may differ.", "known_errors": "At 34 sites r²SCAN's search was repeated with twice the effort and another seed. Of their 50 lowest barriers, 37 stayed within 0.05 eV. The rest moved by a median of 24%, and three several-fold, mostly as the defect began in another form. At the full cutoff and with opposite finite differences, 12 hops' r²SCAN prefactors moved by 0.08 of a decade (root mean square; 20%), but the harmonic approximation itself wasn't tested. Converged again in cells eight times as large, in r²SCAN at the lower cutoff, 61 barriers moved by 0.10 eV (root mean square; 12% of their mean), and most where the defect rearranges the film widely. Nine more had saddles whose filled level lay over r²SCAN's conduction edge or within 0.3 eV of it, and at least four of those ionised. Even with their electrons kept at the defect, the nine fell by 25% on average (17% in HSE06 at those structures), and two by over 75%. At the same structures, 31 r²SCAN barriers differed in VASP by 0.05 eV (root mean square; 6%). Against the RPA at the same structures, 36 barriers of defects with H were on average 12% lower in r²SCAN, and 7 to 8% in HSE06 and DD-PBE0, while HISS's scattered by 12%. For 24 of bare vacancies, the root mean square difference was 5% in HSE06 and DD-PBE0, 10% in r²SCAN and 14% in HISS. ", "lab_check": "We found no measured barrier or rate that is known to be this defect's, so these values are unchecked. Models of films' anneals and transistors' drift that were built on like calculations have missed their tests against measurements.", "cell": {"atoms": "In24 Ga24 Zn24 O96", "side_Å": 12.84, "film's_density_g/cm³": 5.84}, "site": "cell 5, site 74 (InZn3), an O that was chosen at random, apart from its cell's others", "charges": [{"charge": "+2", "start": {"vacant_O_site_in_the_perfect_film": {"its_metals_(and_how_many_O_each_has)": "Zn at 1.93 Å (5 O), Zn at 1.99 Å (4 O), In at 2.09 Å (6 O), Zn at 2.33 Å (5 O)", "Bader_charge_e": -1.29, "electron's_potential_energy_over_the_mean_at_O_eV": 0.72}}, "search": "13 relaxations at neighbouring places, 16 NEBs and 19 saddles, after pooling with another search in this cell", "hops": [{"hop": "the vacancy moves", "saddles_on_the_way": 2, "at_the_highest": "a rearrangement on the way", "film's_change": {"furthest_move": "O by 1.74 Å", "move_over_0.5_Å": "10 O, 1 Zn, 2 In and 1 Ga", "bonds_broken": "2 In–O, 3 Ga–O and 4 Zn–O", "bonds_made": "5 In–O and 4 Zn–O"}, "saddle": {"its_unstable_mode_moves_most": "O", "moving_O's_metals": "Ga at 1.80 Å (4 O), Zn at 1.86 Å (4 O)", "atoms_within_3.5_Å_of_the_moving_O_xyz": "O 0.00 0.00 0.00; Ga 1.23 0.75 1.08; Zn -1.40 0.00 -1.23; Ga 1.83 -1.84 -1.17; O -1.14 1.98 -1.71; In -0.76 2.76 0.18; O 1.45 -0.44 2.44; O 0.46 2.30 1.80; O 2.57 -0.22 -1.60; O -3.06 -0.21 0.35; Ga -2.36 -1.69 1.13; O 0.44 -2.17 -2.28; O -1.16 -1.61 2.50; O 2.80 1.53 0.53; O 1.10 -3.04 0.19; Zn -0.24 -0.16 3.46; Zn 0.37 -2.84 1.98", "imaginary_wavenumber_cm⁻¹": 114}, "end": {"metals_about_the_emptied_site": "InGaZn"}, "end_over_the_start_eV": {"r²SCAN": -0.12, "HSE06": -0.06, "DD-PBE0": -0.06, "HISS": -0.06, "HSE06, relaxed": -0.05}, "barrier_eV": {"r²SCAN": 0.27, "HSE06": 0.32, "DD-PBE0": 0.32, "HISS": 0.35, "HSE06, relaxed": 0.32}, "barrier's_range_across_methods": {"eV": 0.08, "percent_of_their_mean": 25}, "zero-point_change_eV": -0.02, "other_saddles_that_slow_it": [{"over_r²SCAN's_highest_eV": {"r²SCAN": -0.03, "HSE06": 0.08, "DD-PBE0": 0.1, "HISS": 0.22}, "imaginary_wavenumber_cm⁻¹": 85, "zero-point_change_eV": -0.07, "prefactor_THz": {"100 °C": 110.0, "250 °C": 84.0, "400 °C": 76.0}}], "rates": {"100 °C": {"prefactor_THz": 5.8, "log10_of_the_rate_per_second": {"r²SCAN": 9.1, "HSE06": 8.3, "DD-PBE0": 8.1, "HISS": 6.3, "HSE06, relaxed": 8.2}, "range_in_decades": 2.8}, "250 °C": {"prefactor_THz": 5.5, "log10_of_the_rate_per_second": {"r²SCAN": 10.1, "HSE06": 9.6, "DD-PBE0": 9.4, "HISS": 8.4, "HSE06, relaxed": 9.5}, "range_in_decades": 1.7}, "400 °C": {"prefactor_THz": 5.4, "log10_of_the_rate_per_second": {"r²SCAN": 10.7, "HSE06": 10.3, "DD-PBE0": 10.2, "HISS": 9.5, "HSE06, relaxed": 10.2}, "range_in_decades": 1.2}}, "notes": ["Its rates count the other saddle given too, while the barrier and the prefactor beside them are those of r²SCAN's highest alone. A height over it is from single points at both saddles, as the search left them, with spin tested only at a narrow gap. Relaxed HSE06 takes HSE06's."]}, {"hop": "the vacancy moves", "saddles_on_the_way": 2, "at_the_highest": "a rearrangement on the way", "film's_change": {"furthest_move": "O by 1.58 Å", "move_over_0.5_Å": "3 O, 1 Zn and 1 In", "bonds_broken": "1 In–O, 1 Ga–O and 1 Zn–O", "bonds_made": "2 In–O and 1 Zn–O"}, "saddle": {"its_unstable_mode_moves_most": "O", "moving_O's_metals": "Ga at 1.84 Å (4 O), Ga at 1.86 Å (4 O)", "atoms_within_3.5_Å_of_the_moving_O_xyz": "O 0.00 0.00 0.00; Ga 0.64 1.40 1.00; Ga 1.02 -0.72 -1.38; O -0.33 -1.42 -2.37; Zn -2.40 0.63 -1.37; O 1.88 0.76 -1.98; O 0.83 0.73 2.68; Zn -0.51 -2.45 1.74; O -1.80 -0.97 2.33; O 2.13 2.28 0.35; O -0.29 2.95 1.50; Ga -3.10 -1.03 1.05; O -0.13 -3.46 0.08; O 2.37 -2.22 -1.30", "imaginary_wavenumber_cm⁻¹": 89}, "end": {"metals_about_the_emptied_site": "Ga2Zn"}, "end_over_the_start_eV": {"r²SCAN": 0.1, "HSE06": 0.14, "DD-PBE0": 0.13, "HISS": 0.09, "HSE06, relaxed": 0.14}, "barrier_eV": {"r²SCAN": 0.31, "HSE06": 0.3, "DD-PBE0": 0.28, "HISS": 0.19, "HSE06, relaxed": 0.3}, "barrier's_range_across_methods": {"eV": 0.12, "percent_of_their_mean": 44}, "zero-point_change_eV": 0.03, "other_saddles_that_slow_it": [{"over_r²SCAN's_highest_eV": {"r²SCAN": -0.04, "HSE06": -0.01, "DD-PBE0": 0.0, "HISS": 0.07}, "imaginary_wavenumber_cm⁻¹": 98, "zero-point_change_eV": 0.0, "prefactor_THz": {"100 °C": 1.8, "250 °C": 1.9, "400 °C": 1.9}}], "rates": {"100 °C": {"prefactor_THz": 1.8, "log10_of_the_rate_per_second": {"r²SCAN": 7.9, "HSE06": 8.0, "DD-PBE0": 8.1, "HISS": 8.8, "HSE06, relaxed": 7.9}, "range_in_decades": 0.9}, "250 °C": {"prefactor_THz": 2.2, "log10_of_the_rate_per_second": {"r²SCAN": 9.2, "HSE06": 9.2, "DD-PBE0": 9.3, "HISS": 9.8, "HSE06, relaxed": 9.1}, "range_in_decades": 0.6}, "400 °C": {"prefactor_THz": 2.4, "log10_of_the_rate_per_second": {"r²SCAN": 9.8, "HSE06": 9.8, "DD-PBE0": 9.9, "HISS": 10.3, "HSE06, relaxed": 9.8}, "range_in_decades": 0.5}}, "notes": ["Its rates count the other saddle given too, while the barrier and the prefactor beside them are those of r²SCAN's highest alone. A height over it is from single points at both saddles, as the search left them, with spin tested only at a narrow gap. Relaxed HSE06 takes HSE06's."]}, {"hop": "the vacancy moves", "saddles_on_the_way": 1, "film's_change": {"furthest_move": "O by 1.97 Å", "move_over_0.5_Å": "4 O and 1 Ga", "bonds_broken": "2 In–O, 1 Ga–O and 2 Zn–O", "bonds_made": "1 In–O, 1 Ga–O and 1 Zn–O"}, "saddle": {"its_unstable_mode_moves_most": "O", "moving_O's_metals": "Zn at 1.97 Å (4 O), In at 2.13 Å (6 O), Ga at 2.30 Å (5 O), In at 2.38 Å (6 O)", "atoms_within_3.5_Å_of_the_moving_O_xyz": "O 0.00 0.00 0.00; Zn 0.83 1.72 0.50; In -2.05 0.18 -0.53; Ga -0.35 -1.74 1.47; In 0.81 -1.72 -1.42; O 1.20 -2.21 0.58; O -2.12 -1.44 1.01; O -1.57 -0.35 -2.46; O -1.54 2.13 -1.70; Zn -0.36 1.19 -2.93; O -1.07 -2.79 -1.20; O 2.09 2.35 -0.79; O 1.95 1.47 2.19; O -0.58 3.03 1.14; O -0.39 -1.18 3.21; Zn 3.18 0.80 -1.18", "imaginary_wavenumber_cm⁻¹": 112}, "end": {"metals_about_the_emptied_site": "InGaZn2"}, "end_over_the_start_eV": {"r²SCAN": 0.18, "HSE06": 0.24, "DD-PBE0": 0.24, "HISS": 0.23, "HSE06, relaxed": 0.24}, "barrier_eV": {"r²SCAN": 0.72, "HSE06": 0.75, "DD-PBE0": 0.76, "HISS": 0.75, "HSE06, relaxed": 0.76}, "barrier's_range_across_methods": {"eV": 0.04, "percent_of_their_mean": 5}, "zero-point_change_eV": 0.0, "rates": {"100 °C": {"prefactor_THz": 16.0, "log10_of_the_rate_per_second": {"r²SCAN": 3.5, "HSE06": 3.1, "DD-PBE0": 3.0, "HISS": 3.1, "HSE06, relaxed": 3.0}, "range_in_decades": 0.5}, "250 °C": {"prefactor_THz": 18.0, "log10_of_the_rate_per_second": {"r²SCAN": 6.3, "HSE06": 6.0, "DD-PBE0": 5.9, "HISS": 6.0, "HSE06, relaxed": 5.9}, "range_in_decades": 0.4}, "400 °C": {"prefactor_THz": 18.0, "log10_of_the_rate_per_second": {"r²SCAN": 7.9, "HSE06": 7.6, "DD-PBE0": 7.6, "HISS": 7.6, "HSE06, relaxed": 7.6}, "range_in_decades": 0.3}}}, {"hop": "the vacancy moves", "saddles_on_the_way": 1, "film's_change": {"furthest_move": "O by 2.37 Å", "move_over_0.5_Å": "6 O and 1 Zn", "bonds_broken": "3 In–O and 4 Zn–O", "bonds_made": "3 In–O and 2 Zn–O"}, "saddle": {"its_unstable_mode_moves_most": "O", "moving_O's_metals": "Ga at 1.81 Å (5 O), In at 2.01 Å (6 O), Zn at 2.47 Å (5 O)", "atoms_within_3.5_Å_of_the_moving_O_xyz": "O 0.00 0.00 0.00; Ga 0.67 -1.60 -0.49; In 0.11 0.57 1.93; Zn 2.05 1.27 -0.55; O 0.89 2.39 0.69; Zn -0.63 2.54 -0.60; O 2.49 -0.77 -0.69; O 0.03 -1.19 -2.44; Ga 0.14 0.64 -2.82; O -1.28 1.54 -2.12; O -1.99 0.15 2.30; O 1.43 -2.53 1.04; O -2.90 -0.94 -0.49; O -0.49 -3.12 -0.68; O 1.89 0.99 -2.56; Ga -2.94 -1.08 1.29; Zn -2.93 0.55 -1.68; O 0.21 -1.19 3.23", "imaginary_wavenumber_cm⁻¹": 57}, "end": {"metals_about_the_emptied_site": "In2GaZn"}, "end_over_the_start_eV": {"r²SCAN": 0.27, "HSE06": 0.29, "DD-PBE0": 0.29, "HISS": 0.29, "HSE06, relaxed": 0.29}, "barrier_eV": {"r²SCAN": 1.06, "HSE06": 0.99, "DD-PBE0": 0.98, "HISS": 0.88, "HSE06, relaxed": 0.98}, "barrier's_range_across_methods": {"eV": 0.18, "percent_of_their_mean": 19}, "zero-point_change_eV": 0.03, "rates": {"100 °C": {"prefactor_THz": 14.0, "log10_of_the_rate_per_second": {"r²SCAN": -1.2, "HSE06": -0.2, "DD-PBE0": -0.1, "HISS": 1.3, "HSE06, relaxed": -0.2}, "range_in_decades": 2.5}, "250 °C": {"prefactor_THz": 18.0, "log10_of_the_rate_per_second": {"r²SCAN": 3.0, "HSE06": 3.7, "DD-PBE0": 3.8, "HISS": 4.8, "HSE06, relaxed": 3.8}, "range_in_decades": 1.8}, "400 °C": {"prefactor_THz": 20.0, "log10_of_the_rate_per_second": {"r²SCAN": 5.3, "HSE06": 5.9, "DD-PBE0": 6.0, "HISS": 6.7, "HSE06, relaxed": 5.9}, "range_in_decades": 1.4}}}, {"hop": "the vacancy moves", "saddles_on_the_way": 2, "at_the_highest": "a rearrangement on the way", "film's_change": {"furthest_move": "O by 2.94 Å", "move_over_0.5_Å": "5 O and 1 Zn", "bonds_broken": "4 In–O and 2 Ga–O", "bonds_made": "2 In–O, 1 Ga–O and 1 Zn–O"}, "saddle": {"its_unstable_mode_moves_most": "O", "moving_O's_metals": "Zn at 1.90 Å (4 O), Zn at 2.06 Å (4 O), In at 2.20 Å (6 O)", "atoms_within_3.5_Å_of_the_moving_O_xyz": "O 0.00 0.00 0.00; Zn -1.76 -0.66 0.23; Zn 0.48 -1.73 -1.01; In 0.67 0.99 1.85; Ga -0.22 0.87 -2.42; O 1.18 -0.67 -2.55; O -1.43 -2.21 -1.30; O -1.51 2.03 -1.50; O -0.47 2.62 1.38; O 1.36 -2.77 0.43; O 2.49 0.02 1.97; Ga -0.72 3.21 -0.32; O -3.08 0.72 1.09; O -1.17 0.69 3.16", "imaginary_wavenumber_cm⁻¹": 71}, "end": {"metals_about_the_emptied_site": "In2GaZn"}, "end_over_the_start_eV": {"r²SCAN": 0.97, "HSE06": 0.95, "DD-PBE0": 0.94, "HISS": 0.89, "HSE06, relaxed": 0.93}, "barrier_eV": {"r²SCAN": 1.12, "HSE06": 1.16, "DD-PBE0": 1.17, "HISS": 1.21, "HSE06, relaxed": 1.16}, "barrier's_range_across_methods": {"eV": 0.09, "percent_of_their_mean": 7}, "zero-point_change_eV": -0.02, "rates": {"100 °C": {"prefactor_THz": 45.0, "log10_of_the_rate_per_second": {"r²SCAN": -1.5, "HSE06": -2.0, "DD-PBE0": -2.2, "HISS": -2.7, "HSE06, relaxed": -2.0}, "range_in_decades": 1.2}, "250 °C": {"prefactor_THz": 46.0, "log10_of_the_rate_per_second": {"r²SCAN": 2.8, "HSE06": 2.5, "DD-PBE0": 2.4, "HISS": 2.0, "HSE06, relaxed": 2.5}, "range_in_decades": 0.8}, "400 °C": {"prefactor_THz": 47.0, "log10_of_the_rate_per_second": {"r²SCAN": 5.3, "HSE06": 5.0, "DD-PBE0": 4.9, "HISS": 4.6, "HSE06, relaxed": 5.0}, "range_in_decades": 0.6}}}]}, {"charge": "0", "start": {"vacant_O_site_in_the_perfect_film": {"its_metals_(and_how_many_O_each_has)": "Zn at 1.93 Å (5 O), Zn at 1.99 Å (4 O), In at 2.09 Å (6 O), Zn at 2.33 Å (5 O)", "Bader_charge_e": -1.29, "electron's_potential_energy_over_the_mean_at_O_eV": 0.72}, "trapped_electrons": {"of_the_highest_filled_level": "In with 4 O has 22% (and gains 0.77 e), Zn with 4 O has 15% (and gains 0.31 e)", "closest_of_those_metals": "In–Zn at 2.74 Å, against 3.34 in the perfect film"}}, "search": "14 relaxations at neighbouring places, 12 NEBs and 18 saddles", "ionising": "It can give electrons to the conduction band. In r²SCAN the lowest such way found has its top 0.14 eV over the start. That is only an upper bound, and has no rate, since the band lies well over its true edge at this k-point.", "hops": "None with a converged saddle and its electrons trapped all the way was found within about 3.5 eV, which doesn't show that there is none."}], "note_on_the_runs": "A run of rough relaxations has up to four, with the time of all and the steps of the longest.", "run_times": ["rough r²SCAN relaxations of a search, in our DFT code, 8 runs (167 atoms): 46 to 253 s each on 8 vCPUs (AMD EPYC).", "rough r²SCAN bands, with their saddles and descents, in our DFT code, 28 runs (167 atoms): 159 to 1,537 s each on 8 vCPUs (AMD EPYC, AMD EPYC 9755, Intel Xeon).", "a rough r²SCAN saddle and its descents, in our DFT code, 5 runs (167 atoms): 250 to 1,358 s each on 4 vCPUs (AMD EPYC, AMD EPYC 9755, Intel Xeon).", "r²SCAN saddle search and single point, in our DFT code, 6 runs (167 atoms): 191 to 533 s each on 8 vCPUs (AMD EPYC, AMD EPYC 9755).", "single points in HSE06, DD-PBE0, HISS, with the search for lower states, in our DFT code, 5 runs (167 atoms): 38 to 46 s each on one H100.", "HSE06 saddle search and single point, in our DFT code, 3 runs (167 atoms): 28 to 32 s each on one H100.", "r²SCAN relaxation and single point, in our DFT code, 5 runs (167 atoms): 160 to 327 s each on 8 vCPUs (AMD EPYC, AMD EPYC 9755).", "HSE06 relaxation and single point, in our DFT code, 3 runs (167 atoms): 22 to 24 s each on one H100.", "the whole cell's rough r²SCAN force constants, by finite differences, in our DFT code, 5 runs (167 atoms): 164 to 195 s each on one H100.", "single points in HSE06, DD-PBE0, HISS, with the search for lower states, in our DFT code, 5 runs (167 atoms): 37 to 47 s each on one H200.", "HSE06 saddle search and single point, in our DFT code, 2 runs (167 atoms): 26 to 29 s each on one H200.", "HSE06 relaxation and single point, in our DFT code, 2 runs (167 atoms): 19 to 22 s each on one H200.", "the whole cell's rough r²SCAN force constants, by finite differences, in our DFT code, 3 runs (167 atoms): 153 to 218 s each on one H200.", "single points in r²SCAN, HSE06, DD-PBE0, HISS, with the search for lower states, in our DFT code, 4 runs (167 atoms): 39 to 61 s each on one H100."]}